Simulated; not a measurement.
{"formula": "CeCmBr6", "space_group": "Amm2", "property": "Bader charges", "method": {"name": "r²SCAN+rVV10, with Bader's analysis of the density", "program": "our DFT code", "known_error": "In our tests on over 100 crystals, our DFT code's and VASP's mean charges of an element differed by 0.01 e in the median, and by about 0.3 e at most, in perchlorates, where our DFT code's match a calculation with all the electrons."}, "notes": ["A Bader charge is not an oxidation state: in a salt it's usually smaller, and in an alloy it also counts how the atoms share the space.", "Our own script averages the atoms' charges, and gives any maximum of the density on a bond between two like atoms of a non-metal or metalloid to those atoms.", "The values leave out spin–orbit coupling.", "The remaining notes are on the crystal's structure and ground state.", "Nearly all the compounds of Cm from which the hull is built are copies of like elements' compounds, so a missing competing phase is likelier than usual.", "r²SCAN leaves the 4f electron of trivalent Ce at the Fermi level, which can make an insulator a metal. A partly filled 4f shell has several states in r²SCAN, and a calculation can end in one that is up to 0.1 eV per atom above the lowest.", "r²SCAN+rVV10 can choose the wrong magnetic order, or give one to a crystal that really has none."], "caution": "The crystal's structure or ground state is in some doubt; see the notes after the results.", "values": {"mean_charges_e": {"Ce": 1.96, "Cm": 1.95, "Br": -0.65}, "mean_basin_volumes_Å3": {"Ce": 20.1, "Cm": 19.6, "Br": 33.1}}, "structure": {"cell": {"a": 9.154, "b": 4.118, "c": 12.629}, "sites": [["Ce", "2a", 0, 0, 0], ["Cm", "2b", 0.5, 0, 0.4849], ["Br", "2a", 0, 0, 0.6644], ["Br", "2b", 0.5, 0, 0.8247], ["Br", "4c", 0.1874, 0, 0.3865], ["Br", "4c", 0.3171, 0, 0.0971]], "relaxed_in": "r²SCAN+rVV10", "starting_structure": "a guess, made by putting other elements into another crystal's structure, with its cell estimated from like compounds, by learned potentials and a fit to DFT's volumes"}, "ground_state": {"method": "r²SCAN+rVV10", "program": "our DFT code", "energy_above_hull_meV_per_atom": 6, "magnetic_order": "antiferromagnetic", "kind_of_order_is_decided_in_this_method": false}, "notes_on_the_results": {"notes": ["The remaining notes are on the crystal's structure and ground state.", "The magnetic order is undecided, since the lowest states are too close to rank with confidence.", "Beside the open 4f shell of trivalent Ce, the gap in r²SCAN+rVV10 usually opens at the 4f levels, and one of this size was typically a third of HSE06's in our tests."]}, "run_times": {"this_property": ["Our DFT code, r²SCAN+rVV10 single point with Bader charges (16 atoms, 80 k-points, spin-polarised): 3.5 min on 16 vCPUs (Intel Xeon)."]}}